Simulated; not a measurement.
{"material": "C2/m Al₂O₃(100) on Pca2₁ Bi₂MoO₆(110)", "family": "junctions of semiconductors and insulators", "design": {"substrate": "Bi2MoO6", "film": "Al2O3 C2/m", "fit": 1}, "method": "One abrupt interface between two stoichiometric slabs in vacuum, at 0 K, with the film strained to the substrate. Indices are on the axes of each space group's standard setting. Each crystal was relaxed beforehand in r²SCAN+rVV10 in VASP. The learned potential PET-MAD ranked its faces and endings, and with D3 chose the arrangement, and but for magnetic metals and some other magnets set the film's thinning and inner displacements and each slab's far face, which DFT holds as they are. r²SCAN+rVV10 in our DFT code (PAW, 480 eV, dipole correction) relaxed up to 6 Å on each side of the interface, and the same atoms of each slab alone, for up to three pairs of endings. The values are those of the pair with the highest work of separation less the cost of its two cuts, which is the potential's less what the bare slabs gain in DFT. Band edges are those of the unstrained bulk crystals in HSE06, plus any spin–orbit shift from r²SCAN in VASP, lined up by the atoms' potentials in each slab's middle, and followed to the interface along any field there.", "check_against_measurements": {"summary": "The valence offsets were compared with published measurements on 103 pairs, whatever face was measured, and the conduction offsets on 40, many of them derived from measured gaps. They were 0.91 and 0.93 eV off (root mean square). Half of the valence offsets were within 0.38 eV, but 19 missed by over 1 eV, and the worst by 3.9 eV. Sorted afterwards, those with a face that is said to be made neutral by a partly filled plane, or with a warning of a field, did no better than predicting no change, and those with a gap of over 6 eV were about 1.2 eV off. The work and the dipole are unchecked. About a fifth of the library was added after this comparison: most of its magnets, ordered alloys and semimetals, every crystal of over 24 atoms, and those with Pr, Nd or a noble gas.", "properties": {"valence offset": {"bar": "missed, with a mean error in a change of 0.92 eV, against a bar of 0.35 and 1.76 for predicting no change", "least_change_taken_as_resolved": "0.95 eV"}, "conduction offset": {"bar": "missed, with a mean error in a change of 0.70 eV, against a bar of 0.35 and 1.42 for predicting no change", "least_change_taken_as_resolved": "0.95 eV"}}}, "known_limit": "Our DFT code often warns that a k-mesh, which is shifted off Γ, lacks the crystal's symmetry. For 107 bulk crystals with that warning, the HSE06 gaps were within 0.1 eV of VASP's. Its effect on the slabs is untested.", "warnings": ["Only those faces of Bi₂MoO₆ that have small cells were tried, so it may have one of lower energy.", "Nothing tests how far the two crystals would react in time, or whether this interface could be grown. Other faces, endings or oxygen contents can give very different values."], "substrate": {"formula": "Bi2MoO6", "space_group": "Pca2_1", "lattice_lengths_A": [5.474, 16.184, 5.473], "face": "(110)", "cells_in_the_ending": 1, "outer_planes_before_relaxing": "Bi₂O₃, O₃ at 0.9 Å, Mo₂O₃ at 1.1 Å, Bi₂O₂ at 2.0 Å", "on_the_relaxed_bare_face": "each element's outermost atom lies at a depth of 0.0 Å for O, 0.6 Å for Bi and 1.3 Å for Mo", "hse06_gap_eV": 3.05, "r2scan_rvv10_gap_without_spin_orbit_coupling_eV": 2.25, "spin_orbit_coupling_included": true, "bare_ionisation_energy_eV": 6.97, "bare_electron_affinity_eV": 3.92}, "film": {"formula": "Al2O3", "space_group": "C2/m", "lattice_lengths_A": [11.754, 2.903, 5.61], "face": "(100)", "cells_in_the_ending": 1, "outer_planes_before_relaxing": "AlO₂, Al at 0.9 Å, O₂ at 2.0 Å", "on_the_relaxed_bare_face": "each element's outermost atom lies at a depth of 0.0 Å for O and 0.3 Å for Al", "note": "The lattice lengths are the unstrained crystal's, and the bare levels the strained film's.", "hse06_gap_eV": 6.64, "r2scan_rvv10_gap_without_spin_orbit_coupling_eV": 5.57, "spin_orbit_coupling_included": false, "bare_ionisation_energy_eV": 7.99, "bare_electron_affinity_eV": 1.35}, "fit": "6 cells of Al₂O₃(100) on 1 of Bi₂MoO₆(110), with [001] along [001], in 93.5 Å² and 384 atoms; the film is strained by −1.9% and −2.4% in the plane and +2.4% along its normal", "values": {"valence_offset_eV": -0.4, "conduction_offset_eV": 3.19, "work_of_separation_J_per_m2": 0.6, "shortest_distance_across_A": 1.92, "interface_dipole_eV": 0.62, "alignment": "straddling (type I), with the lower conduction edge in Bi₂MoO₆ and the higher valence edge in Bi₂MoO₆"}, "standard_errors": {}, "definitions": {"valence_offset_eV": "The film's valence edge less the substrate's.", "conduction_offset_eV": "The film's conduction edge less the substrate's.", "work_of_separation_J_per_m2": "The energy to part the interface into two relaxed slabs, with the film still strained.", "shortest_distance_across_A": "The shortest distance between an atom of the substrate and one of the film.", "interface_dipole_eV": "How far joining raises the film's levels against the substrate's, from where a common vacuum level puts them."}, "search": ["the learned potential PET-MAD, with D3's dispersion, relaxed 32 placings of 2 pairs of endings, and has a work of separation of 0.63 J/m² for this one", "Bi₂MoO₆ ends, before relaxing and in one cell of its face, in Bi₂O₃, O₃ at 0.9 Å, Mo₂O₃ at 1.1 Å, Bi₂O₂ at 2.0 Å", "Al₂O₃ ends, before relaxing and in one cell of its face, in AlO₂, Al at 0.9 Å, O₂ at 2.0 Å"], "other_endings": ["in the same DFT with Bi₂MoO₆ ending in O₂, Bi₂O at 0.7 Å, Mo₂O₅ at 1.6 Å, O at 1.9 Å (the cut goes through a plane of Bi₂O₃, and leaves it partly filled, with O₂), which ranks 0.06 J/m² behind: valence offset −0.62 eV, conduction offset +2.97 eV, dipole +0.42 eV and work of separation 0.55 J/m², with a bare ionisation energy of 6.94 eV for Bi₂MoO₆ and Al–O nearest across (its joined cell's furthest atom, of O, moved 1.09 Å)"], "bonding": "shortest distance across 1.92 Å (Al–O, the film's atom first); contacts within 1.17 times their covalent radii and 0.7 Å of both atoms' shortest: Al–O 3.2 per nm² at 1.92–2.16 Å, O–Bi 1.1 per nm² at 2.38 Å", "structure": {"cell_A": [[5.473, 0.0, 0.0], [0.0, 17.085, 0.0], [0.0, 0.0, 57.6]], "symbols": "O Bi O O Bi O O O O Mo Mo O O Bi O Bi O O O O Bi O Bi O O Mo Mo O O O O Bi O O Bi O O Bi O O Bi O O O O Mo Mo O O Bi O Bi O O O O Bi O Bi O O Mo Mo O O O O Bi O O Bi O O Bi O O Bi O O O O Mo Mo O O Bi O Bi O O O O Bi O Bi O O Mo Mo O O O O Bi O O Bi O O Bi O O Bi O O O O Mo Mo O O Bi O Bi O O O O Bi O Bi O O Mo Mo O O O O Bi O O Bi O O O Al Al O O Al Al O O O O Al Al O O Al Al O O O O Al Al O O Al Al O O O O Al Al O O Al Al O O O O Al Al O O Al Al O O O O Al Al O O Al Al O O O O Al Al O O Al Al O O O O Al Al O O Al Al O O O O Al Al O O Al Al O O O O Al Al O O Al Al O O O O Al Al O O Al Al O O O O Al Al O O Al Al O O O O Al Al O O Al Al O O O O Al Al O O Al Al O O O O Al Al O O Al Al O O O O Al Al O O Al Al O O O O Al Al O O Al Al O O O O Al Al O O Al Al O O O O Al Al O O Al Al O O O O Al Al O O Al Al O O O O Al Al O O Al Al O O O O Al Al O O Al Al O O O O Al Al O O Al Al O O O O Al Al O O Al Al O O", "substrate_atoms": 144, "positions_from_the_learned_potential_A": [[3.95, 1.25, 7.21], [2.6, 7.65, 7.46], [0.7, 9.06, 6.87], [3.9, 10.59, 7.37], [2.86, 15.9, 7.53], [0.78, 16.94, 7.91], [4.26, 14.31, 8.16], [1.36, 6.09, 8.1], [1.61, 14.32, 8.26], [5.38, 1.45, 8.18], [5.33, 9.98, 8.13], [3.96, 6.14, 8.32], [0.59, 2.97, 7.68], [2.7, 4.42, 8.84], [0.62, 11.4, 8.93], [2.9, 12.71, 9.03], [1.98, 8.91, 9.12], [1.85, 1.68, 9.6], [4.66, 8.85, 9.38], [4.66, 1.55, 9.84], [0.11, 15.01, 9.7], [3.3, 16.39, 9.57], [5.4, 6.49, 9.92], [3.24, 7.25, 10.77], [1.55, 4.79, 10.62], [2.8, 0.76, 10.71], [2.84, 9.03, 10.74], [4.36, 13.39, 10.7], [4.23, 4.69, 10.65], [1.62, 13.36, 10.79], [3.43, 10.75, 10.82], [0.11, 11.79, 11.55], [1.58, 17.01, 11.67], [3.25, 2.13, 11.83], [5.46, 3.14, 11.73], [1.46, 9.11, 11.83], [4.28, 16.8, 12.19], [2.75, 5.55, 12.35], [0.51, 6.68, 12.44], [4.2, 8.82, 12.46], [2.81, 14.09, 12.55], [0.6, 14.98, 13.07], [4.35, 12.48, 13.31], [1.55, 3.98, 13.31], [1.61, 12.45, 13.38], [0.1, 16.74, 13.39], [0.1, 8.21, 13.4], [4.28, 3.95, 13.41], [0.51, 1.45, 13.56], [2.75, 2.34, 14.13], [0.6, 9.81, 14.21], [2.81, 10.82, 14.33], [2.03, 7.6, 14.34], [2.03, 16.65, 14.51], [4.77, 7.45, 14.79], [4.77, 16.5, 14.96], [0.08, 13.28, 14.96], [3.34, 14.29, 15.09], [0.02, 4.67, 15.16], [3.25, 5.56, 15.74], [1.55, 3.07, 15.89], [2.84, 15.89, 15.9], [2.84, 7.36, 15.9], [4.35, 11.65, 15.92], [4.28, 3.03, 15.99], [1.61, 11.63, 15.99], [3.34, 9.12, 16.23], [0.08, 10.01, 16.75], [1.47, 15.28, 16.83], [3.25, 0.34, 16.86], [0.02, 1.39, 16.94], [1.47, 7.28, 17.01], [4.2, 15.07, 17.47], [2.75, 3.87, 17.54], [0.51, 4.92, 17.62], [4.2, 7.06, 17.65], [2.81, 12.34, 17.74], [0.6, 13.22, 18.25], [4.35, 10.72, 18.49], [1.55, 2.23, 18.5], [1.61, 10.7, 18.57], [0.1, 14.98, 18.58], [0.1, 6.46, 18.59], [4.28, 2.2, 18.59], [0.51, 16.78, 18.75], [2.75, 0.59, 19.32], [0.6, 8.05, 19.39], [2.81, 9.07, 19.52], [2.03, 5.85, 19.52], [2.03, 14.9, 19.69], [4.77, 5.7, 19.98], [4.77, 14.74, 20.14], [0.08, 11.52, 20.15], [3.34, 12.54, 20.27], [0.02, 2.92, 20.35], [3.25, 3.81, 20.92], [1.55, 1.31, 21.08], [2.84, 14.14, 21.08], [2.84, 5.61, 21.09], [4.35, 9.9, 21.1], [4.28, 1.28, 21.17], [1.61, 9.87, 21.18], [3.34, 7.37, 21.41], [0.03, 8.22, 21.91], [1.47, 13.47, 21.98], [3.25, 15.64, 22.06], [0.01, 16.8, 22.17], [1.52, 5.54, 22.25], [4.21, 13.23, 22.58], [2.72, 2.16, 22.74], [0.52, 3.12, 22.71], [4.28, 5.33, 22.82], [2.8, 10.56, 22.89], [0.65, 11.49, 23.56], [4.35, 8.93, 23.72], [1.5, 0.58, 23.83], [1.65, 8.92, 23.79], [0.11, 13.26, 23.68], [0.07, 4.54, 23.79], [4.29, 0.48, 23.9], [0.49, 15.06, 23.77], [2.7, 15.93, 24.55], [0.64, 6.04, 24.77], [2.91, 7.36, 24.73], [2.06, 3.76, 24.67], [2.06, 13.35, 24.77], [4.63, 3.73, 25.01], [4.75, 13.24, 25.27], [0.18, 9.6, 25.46], [3.42, 10.87, 25.61], [5.45, 0.89, 25.72], [3.27, 2.27, 27.14], [1.33, 16.36, 26.21], [2.68, 12.4, 26.15], [2.48, 3.72, 26.44], [4.41, 7.94, 26.27], [4.18, 16.3, 26.41], [1.62, 8.05, 26.34], [3.18, 5.24, 27.16], [0.3, 6.45, 26.95], [1.22, 11.82, 26.85], [3.32, 13.57, 27.41], [0.0, 14.75, 26.99], [0.86, 3.67, 26.98], [3.52, 13.7, 50.73], [0.47, 13.7, 50.71], [4.73, 12.28, 50.47], [2.0, 13.7, 49.83], [2.02, 12.28, 48.79], [4.7, 12.28, 48.65], [4.74, 13.7, 47.66], [1.93, 12.28, 46.89], [0.77, 13.7, 46.81], [3.26, 13.7, 46.69], [2.1, 12.28, 44.93], [4.6, 15.13, 44.78], [3.43, 13.71, 44.75], [0.63, 12.29, 43.92], [0.67, 13.71, 42.91], [3.3, 13.7, 42.88], [3.34, 12.27, 41.87], [0.54, 13.7, 41.04], [4.85, 12.28, 41.01], [1.88, 15.13, 40.86], [0.71, 13.7, 39.09], [3.21, 13.71, 38.94], [2.04, 12.28, 38.92], [4.72, 13.71, 38.08], [4.76, 12.29, 37.07], [1.91, 12.27, 37.04], [1.95, 13.7, 36.03], [4.62, 12.28, 35.2], [3.46, 13.7, 35.17], [0.49, 13.71, 35.03], [4.8, 12.29, 33.26], [1.83, 15.14, 33.13], [0.66, 13.71, 33.09], [3.33, 12.31, 32.27], [3.37, 13.72, 31.24], [0.56, 13.7, 31.21], [0.63, 15.14, 30.24], [3.29, 13.65, 29.33], [2.1, 15.14, 29.26], [4.63, 15.15, 29.19], [3.52, 16.55, 50.73], [0.47, 16.55, 50.71], [4.73, 15.13, 50.47], [2.0, 16.55, 49.83], [2.02, 15.12, 48.79], [4.7, 15.13, 48.65], [4.74, 16.55, 47.66], [1.93, 15.13, 46.89], [0.77, 16.55, 46.81], [3.26, 16.55, 46.69], [2.1, 15.13, 44.93], [4.6, 0.89, 44.78], [3.43, 16.55, 44.75], [0.63, 15.14, 43.92], [0.67, 16.56, 42.91], [3.3, 16.55, 42.88], [3.34, 15.12, 41.87], [0.54, 16.55, 41.04], [4.85, 15.13, 41.01], [1.88, 0.9, 40.86], [0.71, 16.55, 39.09], [3.21, 16.55, 38.94], [2.04, 15.13, 38.92], [4.72, 16.56, 38.08], [4.76, 15.14, 37.07], [1.91, 15.12, 37.04], [1.95, 16.55, 36.03], [4.62, 15.13, 35.2], [3.46, 16.55, 35.17], [0.49, 16.56, 35.03], [4.8, 15.13, 33.26], [1.84, 0.9, 33.12], [0.67, 16.57, 33.08], [3.34, 15.13, 32.27], [3.38, 16.55, 31.26], [0.57, 16.58, 31.2], [0.59, 0.9, 30.13], [3.32, 16.59, 29.44], [2.1, 0.86, 29.23], [4.58, 0.85, 29.17], [3.52, 2.31, 50.73], [0.47, 2.31, 50.71], [4.73, 0.89, 50.47], [2.0, 2.31, 49.83], [2.02, 0.89, 48.79], [4.7, 0.89, 48.65], [4.74, 2.31, 47.66], [1.93, 0.89, 46.89], [0.77, 2.31, 46.81], [3.26, 2.31, 46.69], [2.1, 0.89, 44.93], [4.6, 3.74, 44.78], [3.43, 2.32, 44.75], [0.63, 0.9, 43.92], [0.67, 2.32, 42.91], [3.3, 2.31, 42.88], [3.34, 0.88, 41.87], [0.54, 2.31, 41.04], [4.85, 0.89, 41.01], [1.88, 3.74, 40.86], [0.71, 2.31, 39.09], [3.21, 2.32, 38.94], [2.04, 0.89, 38.92], [4.72, 2.32, 38.08], [4.76, 0.9, 37.07], [1.91, 0.88, 37.04], [1.95, 2.31, 36.03], [4.62, 0.89, 35.2], [3.46, 2.31, 35.17], [0.49, 2.32, 35.03], [4.81, 0.9, 33.25], [1.85, 3.74, 33.09], [0.67, 2.32, 33.05], [3.34, 0.92, 32.24], [3.38, 2.3, 31.19], [0.57, 2.31, 31.16], [0.58, 3.73, 30.13], [3.36, 2.3, 29.24], [2.12, 3.75, 29.28], [4.57, 3.77, 29.21], [3.52, 5.16, 50.73], [0.47, 5.16, 50.71], [4.73, 3.74, 50.47], [2.0, 5.16, 49.83], [2.02, 3.73, 48.79], [4.7, 3.74, 48.65], [4.74, 5.16, 47.66], [1.93, 3.74, 46.89], [0.77, 5.16, 46.81], [3.26, 5.16, 46.69], [2.1, 3.74, 44.93], [4.6, 6.59, 44.78], [3.43, 5.16, 44.75], [0.63, 3.75, 43.92], [0.67, 5.17, 42.91], [3.3, 5.16, 42.88], [3.34, 3.73, 41.87], [0.54, 5.16, 41.04], [4.85, 3.74, 41.01], [1.88, 6.59, 40.86], [0.71, 5.16, 39.09], [3.21, 5.16, 38.94], [2.04, 3.74, 38.92], [4.72, 5.17, 38.08], [4.76, 3.75, 37.07], [1.91, 3.73, 37.04], [1.95, 5.16, 36.03], [4.62, 3.74, 35.2], [3.46, 5.16, 35.17], [0.49, 5.17, 35.03], [4.8, 3.74, 33.23], [1.82, 6.58, 33.13], [0.66, 5.15, 33.07], [3.34, 3.74, 32.17], [3.36, 5.2, 31.21], [0.56, 5.16, 31.18], [0.57, 6.6, 30.23], [3.32, 5.16, 29.29], [2.05, 6.65, 29.24], [4.56, 6.66, 29.21], [3.52, 8.01, 50.73], [0.47, 8.01, 50.71], [4.73, 6.58, 50.47], [2.0, 8.01, 49.83], [2.02, 6.58, 48.79], [4.7, 6.58, 48.65], [4.74, 8.01, 47.66], [1.93, 6.58, 46.89], [0.77, 8.01, 46.81], [3.26, 8.01, 46.69], [2.1, 6.58, 44.93], [4.6, 9.43, 44.78], [3.43, 8.01, 44.75], [0.63, 6.59, 43.92], [0.67, 8.02, 42.91], [3.3, 8.0, 42.88], [3.34, 6.58, 41.87], [0.54, 8.01, 41.04], [4.85, 6.58, 41.01], [1.88, 9.44, 40.86], [0.71, 8.01, 39.09], [3.21, 8.01, 38.94], [2.04, 6.59, 38.92], [4.72, 8.02, 38.08], [4.76, 6.59, 37.07], [1.91, 6.58, 37.04], [1.95, 8.0, 36.03], [4.62, 6.58, 35.2], [3.46, 8.01, 35.17], [0.49, 8.02, 35.03], [4.8, 6.58, 33.26], [1.82, 9.43, 33.18], [0.66, 8.01, 33.09], [3.32, 6.56, 32.27], [3.35, 8.01, 31.3], [0.55, 8.03, 31.21], [0.57, 9.44, 30.15], [3.29, 8.05, 29.47], [2.1, 9.45, 29.27], [4.53, 9.44, 29.23], [3.52, 10.85, 50.73], [0.47, 10.85, 50.71], [4.73, 9.43, 50.47], [2.0, 10.85, 49.83], [2.02, 9.43, 48.79], [4.7, 9.43, 48.65], [4.74, 10.85, 47.66], [1.93, 9.43, 46.89], [0.77, 10.85, 46.81], [3.26, 10.86, 46.69], [2.1, 9.43, 44.93], [4.6, 12.28, 44.78], [3.43, 10.86, 44.75], [0.63, 9.44, 43.92], [0.67, 10.86, 42.91], [3.3, 10.85, 42.88], [3.34, 9.43, 41.87], [0.54, 10.86, 41.04], [4.85, 9.43, 41.01], [1.88, 12.29, 40.86], [0.71, 10.85, 39.09], [3.21, 10.86, 38.94], [2.04, 9.43, 38.92], [4.72, 10.86, 38.08], [4.76, 9.44, 37.07], [1.91, 9.43, 37.04], [1.95, 10.85, 36.03], [4.62, 9.43, 35.2], [3.46, 10.86, 35.17], [0.49, 10.86, 35.03], [4.81, 9.43, 33.28], [1.83, 12.29, 33.14], [0.66, 10.86, 33.09], [3.32, 9.42, 32.34], [3.36, 10.84, 31.35], [0.55, 10.83, 31.22], [0.57, 12.26, 30.21], [3.32, 10.84, 29.55], [2.1, 12.23, 29.38], [4.55, 12.23, 29.29]], "relaxed_positions_A": [[3.95, 1.25, 7.21], [2.6, 7.65, 7.46], [0.7, 9.06, 6.87], [3.9, 10.59, 7.37], [2.86, 15.9, 7.53], [0.78, 16.94, 7.91], [4.26, 14.31, 8.16], [1.36, 6.09, 8.1], [1.61, 14.32, 8.26], [5.38, 1.45, 8.18], [5.33, 9.98, 8.13], [3.96, 6.14, 8.32], [0.59, 2.97, 7.68], [2.7, 4.42, 8.84], [0.62, 11.4, 8.93], [2.9, 12.71, 9.03], [1.98, 8.91, 9.12], [1.85, 1.68, 9.6], [4.66, 8.85, 9.38], [4.66, 1.55, 9.84], [0.11, 15.01, 9.7], [3.3, 16.39, 9.57], [5.4, 6.49, 9.92], [3.24, 7.25, 10.77], [1.55, 4.79, 10.62], [2.8, 0.76, 10.71], [2.84, 9.03, 10.74], [4.36, 13.39, 10.7], [4.23, 4.69, 10.65], [1.62, 13.36, 10.79], [3.43, 10.75, 10.82], [0.11, 11.79, 11.55], [1.58, 17.01, 11.67], [3.25, 2.13, 11.83], [5.46, 3.14, 11.73], [1.46, 9.11, 11.83], [4.28, 16.8, 12.19], [2.75, 5.55, 12.35], [0.51, 6.68, 12.44], [4.2, 8.82, 12.46], [2.81, 14.09, 12.55], [0.6, 14.98, 13.07], [4.35, 12.48, 13.31], [1.55, 3.98, 13.31], [1.61, 12.45, 13.38], [0.1, 16.74, 13.39], [0.1, 8.21, 13.4], [4.28, 3.95, 13.41], [0.51, 1.45, 13.56], [2.75, 2.34, 14.13], [0.6, 9.81, 14.21], [2.81, 10.82, 14.33], [2.03, 7.6, 14.34], [2.03, 16.65, 14.51], [4.77, 7.45, 14.79], [4.77, 16.5, 14.96], [0.08, 13.28, 14.96], [3.34, 14.29, 15.09], [0.02, 4.67, 15.16], [3.25, 5.56, 15.74], [1.55, 3.07, 15.89], [2.84, 15.89, 15.9], [2.84, 7.36, 15.9], [4.35, 11.65, 15.92], [4.28, 3.03, 15.99], [1.61, 11.63, 15.99], [3.34, 9.12, 16.23], [0.08, 10.01, 16.75], [1.47, 15.28, 16.83], [3.25, 0.34, 16.86], [0.02, 1.39, 16.94], [1.47, 7.28, 17.01], [4.2, 15.07, 17.47], [2.75, 3.87, 17.54], [0.51, 4.92, 17.62], [4.2, 7.06, 17.65], [2.81, 12.34, 17.74], [0.6, 13.22, 18.25], [4.35, 10.72, 18.49], [1.55, 2.23, 18.5], [1.61, 10.7, 18.57], [0.1, 14.98, 18.58], [0.1, 6.46, 18.59], [4.28, 2.2, 18.59], [0.51, 16.78, 18.75], [2.75, 0.59, 19.32], [0.6, 8.05, 19.39], [2.81, 9.07, 19.52], [2.03, 5.85, 19.52], [2.03, 14.9, 19.69], [4.77, 5.7, 19.98], [4.77, 14.74, 20.14], [0.08, 11.52, 20.15], [3.34, 12.54, 20.27], [0.02, 2.92, 20.35], [3.25, 3.81, 20.92], [1.55, 1.31, 21.08], [2.84, 14.14, 21.08], [2.84, 5.61, 21.09], [4.35, 9.9, 21.1], [4.28, 1.28, 21.17], [1.61, 9.87, 21.18], [3.34, 7.37, 21.41], [0.02, 8.22, 21.91], [1.45, 13.49, 21.97], [3.25, 15.65, 22.05], [0.0, 16.8, 22.17], [1.51, 5.53, 22.23], [4.19, 13.23, 22.59], [2.72, 2.15, 22.75], [0.51, 3.12, 22.72], [4.27, 5.32, 22.82], [2.8, 10.56, 22.89], [0.64, 11.5, 23.52], [4.35, 8.92, 23.72], [1.5, 0.58, 23.84], [1.65, 8.93, 23.8], [0.1, 13.26, 23.68], [0.06, 4.53, 23.79], [4.28, 0.48, 23.9], [0.48, 15.05, 23.77], [2.7, 15.92, 24.55], [0.64, 6.03, 24.76], [2.89, 7.36, 24.74], [2.04, 3.74, 24.68], [2.05, 13.33, 24.77], [4.61, 3.72, 25.02], [4.73, 13.22, 25.26], [0.16, 9.61, 25.46], [3.41, 10.86, 25.65], [5.45, 0.89, 25.72], [3.28, 2.28, 27.15], [1.32, 16.35, 26.21], [2.67, 12.39, 26.16], [2.48, 3.71, 26.45], [4.39, 7.95, 26.28], [4.17, 16.29, 26.39], [1.59, 8.04, 26.34], [3.17, 5.26, 27.14], [0.28, 6.44, 26.93], [1.19, 11.85, 26.85], [3.32, 13.58, 27.41], [-0.01, 14.74, 26.99], [0.86, 3.65, 27.0], [3.53, 13.7, 50.75], [0.47, 13.7, 50.72], [4.73, 12.28, 50.49], [2.01, 13.7, 49.85], [2.02, 12.28, 48.8], [4.71, 12.28, 48.66], [4.74, 13.7, 47.67], [1.93, 12.28, 46.91], [0.77, 13.7, 46.83], [3.26, 13.71, 46.71], [2.1, 12.28, 44.94], [4.6, 15.13, 44.79], [3.44, 13.71, 44.77], [0.64, 12.29, 43.93], [0.68, 13.71, 42.92], [3.3, 13.7, 42.89], [3.35, 12.28, 41.88], [0.54, 13.71, 41.05], [4.85, 12.28, 41.02], [1.88, 15.14, 40.88], [0.71, 13.7, 39.1], [3.21, 13.71, 38.96], [2.05, 12.28, 38.93], [4.72, 13.71, 38.09], [4.76, 12.29, 37.09], [1.91, 12.28, 37.05], [1.96, 13.7, 36.05], [4.63, 12.28, 35.21], [3.46, 13.7, 35.18], [0.49, 13.71, 35.04], [4.81, 12.29, 33.27], [1.83, 15.14, 33.12], [0.67, 13.71, 33.09], [3.33, 12.31, 32.28], [3.37, 13.72, 31.24], [0.56, 13.71, 31.21], [0.63, 15.14, 30.23], [3.3, 13.65, 29.33], [2.11, 15.14, 29.26], [4.63, 15.15, 29.18], [3.53, 16.55, 50.75], [0.47, 16.55, 50.72], [4.73, 15.13, 50.49], [2.01, 16.55, 49.85], [2.02, 15.13, 48.8], [4.71, 15.13, 48.66], [4.74, 16.55, 47.67], [1.93, 15.13, 46.91], [0.77, 16.55, 46.83], [3.26, 16.55, 46.71], [2.1, 15.13, 44.94], [4.6, 0.89, 44.79], [3.44, 16.55, 44.77], [0.64, 15.14, 43.93], [0.68, 16.56, 42.92], [3.3, 16.55, 42.89], [3.35, 15.12, 41.88], [0.54, 16.55, 41.05], [4.85, 15.13, 41.02], [1.88, 0.9, 40.88], [0.71, 16.55, 39.1], [3.21, 16.56, 38.96], [2.05, 15.13, 38.93], [4.72, 16.56, 38.09], [4.76, 15.14, 37.09], [1.91, 15.12, 37.05], [1.96, 16.55, 36.05], [4.63, 15.13, 35.21], [3.46, 16.55, 35.18], [0.49, 16.56, 35.04], [4.81, 15.14, 33.26], [1.85, 0.9, 33.11], [0.67, 16.57, 33.08], [3.34, 15.13, 32.27], [3.38, 16.55, 31.26], [0.57, 16.58, 31.2], [0.6, 0.9, 30.12], [3.32, 16.59, 29.43], [2.11, 0.87, 29.23], [4.59, 0.85, 29.16], [3.53, 2.31, 50.75], [0.47, 2.31, 50.72], [4.73, 0.89, 50.49], [2.01, 2.31, 49.85], [2.02, 0.89, 48.8], [4.71, 0.89, 48.66], [4.74, 2.31, 47.67], [1.93, 0.89, 46.91], [0.77, 2.31, 46.83], [3.26, 2.32, 46.71], [2.1, 0.89, 44.94], [4.6, 3.74, 44.79], [3.44, 2.32, 44.77], [0.64, 0.9, 43.93], [0.68, 2.32, 42.92], [3.3, 2.31, 42.89], [3.35, 0.89, 41.88], [0.54, 2.32, 41.05], [4.85, 0.89, 41.02], [1.88, 3.75, 40.88], [0.71, 2.31, 39.1], [3.21, 2.32, 38.96], [2.05, 0.89, 38.93], [4.72, 2.32, 38.09], [4.76, 0.9, 37.09], [1.91, 0.89, 37.05], [1.96, 2.31, 36.05], [4.63, 0.89, 35.21], [3.46, 2.31, 35.18], [0.49, 2.32, 35.04], [4.81, 0.9, 33.25], [1.85, 3.74, 33.09], [0.67, 2.32, 33.05], [3.35, 0.92, 32.23], [3.38, 2.3, 31.19], [0.57, 2.31, 31.16], [0.59, 3.74, 30.13], [3.36, 2.31, 29.23], [2.12, 3.75, 29.28], [4.57, 3.78, 29.21], [3.53, 5.16, 50.75], [0.47, 5.16, 50.72], [4.73, 3.74, 50.49], [2.01, 5.16, 49.85], [2.02, 3.74, 48.8], [4.71, 3.74, 48.66], [4.74, 5.16, 47.67], [1.93, 3.74, 46.91], [0.77, 5.16, 46.83], [3.26, 5.16, 46.71], [2.1, 3.74, 44.94], [4.6, 6.59, 44.79], [3.44, 5.17, 44.77], [0.64, 3.75, 43.93], [0.68, 5.17, 42.92], [3.3, 5.16, 42.89], [3.35, 3.73, 41.88], [0.54, 5.16, 41.05], [4.85, 3.74, 41.02], [1.88, 6.59, 40.88], [0.71, 5.16, 39.1], [3.21, 5.17, 38.96], [2.05, 3.74, 38.93], [4.72, 5.17, 38.09], [4.76, 3.75, 37.09], [1.91, 3.73, 37.05], [1.96, 5.16, 36.05], [4.63, 3.74, 35.21], [3.46, 5.16, 35.18], [0.49, 5.17, 35.04], [4.8, 3.74, 33.23], [1.82, 6.58, 33.12], [0.67, 5.15, 33.07], [3.34, 3.74, 32.17], [3.36, 5.2, 31.21], [0.56, 5.16, 31.18], [0.58, 6.6, 30.23], [3.32, 5.17, 29.3], [2.06, 6.65, 29.24], [4.57, 6.66, 29.21], [3.53, 8.01, 50.75], [0.47, 8.01, 50.72], [4.73, 6.59, 50.49], [2.01, 8.01, 49.85], [2.02, 6.58, 48.8], [4.71, 6.59, 48.66], [4.74, 8.01, 47.67], [1.93, 6.59, 46.91], [0.77, 8.01, 46.83], [3.26, 8.01, 46.71], [2.1, 6.59, 44.94], [4.6, 9.44, 44.79], [3.44, 8.01, 44.77], [0.64, 6.6, 43.93], [0.68, 8.02, 42.92], [3.3, 8.01, 42.89], [3.35, 6.58, 41.88], [0.54, 8.01, 41.05], [4.85, 6.59, 41.02], [1.88, 9.44, 40.88], [0.71, 8.01, 39.1], [3.21, 8.01, 38.96], [2.05, 6.59, 38.93], [4.72, 8.02, 38.09], [4.76, 6.59, 37.09], [1.91, 6.58, 37.05], [1.96, 8.01, 36.05], [4.63, 6.59, 35.21], [3.46, 8.01, 35.18], [0.49, 8.02, 35.04], [4.8, 6.59, 33.26], [1.82, 9.43, 33.17], [0.66, 8.01, 33.1], [3.33, 6.57, 32.27], [3.35, 8.02, 31.3], [0.56, 8.04, 31.21], [0.58, 9.45, 30.16], [3.3, 8.05, 29.47], [2.1, 9.45, 29.28], [4.54, 9.44, 29.23], [3.53, 10.86, 50.75], [0.47, 10.86, 50.72], [4.73, 9.43, 50.49], [2.01, 10.86, 49.85], [2.02, 9.43, 48.8], [4.71, 9.43, 48.66], [4.74, 10.86, 47.67], [1.93, 9.43, 46.91], [0.77, 10.86, 46.83], [3.26, 10.86, 46.71], [2.1, 9.43, 44.94], [4.6, 12.28, 44.79], [3.44, 10.86, 44.77], [0.64, 9.44, 43.93], [0.68, 10.87, 42.92], [3.3, 10.85, 42.89], [3.35, 9.43, 41.88], [0.54, 10.86, 41.05], [4.85, 9.43, 41.02], [1.88, 12.29, 40.88], [0.71, 10.86, 39.1], [3.21, 10.86, 38.96], [2.05, 9.44, 38.93], [4.72, 10.87, 38.09], [4.76, 9.44, 37.09], [1.91, 9.43, 37.05], [1.96, 10.85, 36.05], [4.63, 9.43, 35.21], [3.46, 10.86, 35.18], [0.49, 10.86, 35.04], [4.81, 9.43, 33.29], [1.83, 12.29, 33.13], [0.67, 10.86, 33.09], [3.33, 9.42, 32.34], [3.37, 10.84, 31.35], [0.56, 10.84, 31.23], [0.58, 12.26, 30.21], [3.33, 10.85, 29.55], [2.11, 12.23, 29.38], [4.56, 12.23, 29.29]], "largest_force_eV_per_A": 0.065}, "run_times": ["structure search with the learned potential PET-MAD and D3 (384 atoms): 1,964 s on 16 vCPUs (AMD EPYC).", "r²SCAN+rVV10 potentials and edges of a bulk crystal in our DFT code, 2 runs (10 to 36 atoms): 5 to 11 s each on 16 vCPUs (AMD EPYC, Intel Xeon).", "HSE06 band edges of a bulk crystal in our DFT code (36 atoms): 47 s on 60 vCPUs (AMD EPYC).", "HSE06 band edges of a bulk crystal in our DFT code (10 atoms): 27 s on 16 vCPUs (Intel Xeon).", "r²SCAN+rVV10 relaxation of a slab in our DFT code, 2 runs (384 atoms): 457 to 852 s each on 60 vCPUs (AMD EPYC).", "r²SCAN+rVV10 single point of a slab in our DFT code, 2 runs (384 atoms): 288 to 426 s each on 60 vCPUs (AMD EPYC, Intel Xeon).", "r²SCAN+rVV10 relaxation of a slab in our DFT code, 3 runs (144 to 240 atoms): 210 to 255 s each on 16 vCPUs (AMD EPYC).", "r²SCAN+rVV10 single point of a slab in our DFT code, 3 runs (144 to 240 atoms): 91 to 143 s each on 16 vCPUs (AMD EPYC, Intel Xeon)."]}